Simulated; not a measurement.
{"material": "amorphous Si₅₈Al₄₂ oxynitride with 33% N", "family": "silicate, aluminate and oxynitride glasses", "design": {"Al": 42, "Mg": 0, "Sr": 0, "La": 0, "Y": 0, "Sc": 0, "Ta": 0, "Ti": 0, "nitrogen": 33}, "nominal_atomic_percent": {"Si": 22.87, "Al": 16.56, "O": 40.59, "N": 19.99}, "method": "One small cell of this glass, which a learned potential quenched from the melt. r²SCAN in the DFT code relaxed the atoms without spin, in a cell whose volume the potential had set, and HSE06 was run on the result. A gap lies between a cell's highest filled and lowest empty levels at Γ, so tail and defect states count. The formation energy is from the elements' crystals and O₂ and N₂ molecules, with no correction. The quench is many orders of magnitude faster than any real melt's, and the glass has no hydrogen or pores, so a deposited film may be denser or lighter. This composition may crystallise, unmix or lose nitrogen when it is really melted.", "check_against_measurements": "None of these values has been checked against measurements.", "atoms_in_the_cell": {"Al": 13, "N": 15, "O": 33, "Si": 18}, "shows_crystalline_order": false, "formation_energy_ev_per_atom": -2.336, "r2scan_gap_ev": 3.851, "hse06_gap_ev": 4.774, "relaxation": {"converged": true, "steps": 6, "energy_change_ev": -0.115, "largest_force_left_ev_per_angstrom": 0.034}, "structure_from_the_learned_potential": {"cubic_cell_side_angstrom": 9.886, "positions_angstrom": {"Al": [[3.309, 5.413, 2.396], [4.904, 4.258, 0.099], [2.814, 8.597, 6.646], [5.078, 6.473, 7.717], [3.162, 6.37, 5.09], [9.562, 2.668, 1.794], [1.698, 7.157, 8.865], [5.689, 5.018, 3.576], [3.588, 1.533, 0.396], [2.742, 4.27, 6.782], [4.559, 8.913, 9.234], [8.472, 0.57, 5.659], [0.466, 5.653, 1.181]], "N": [[9.575, 0.83, 1.473], [9.74, 6.943, 4.656], [7.274, 5.46, 4.357], [6.739, 6.368, 6.906], [0.798, 8.499, 9.81], [2.477, 0.492, 6.717], [9.608, 1.822, 6.59], [1.796, 4.964, 5.215], [4.528, 1.617, 1.965], [9.133, 4.792, 6.4], [1.316, 3.752, 7.88], [4.868, 4.491, 1.918], [5.189, 3.33, 4.247], [0.239, 9.748, 5.077], [7.121, 9.141, 6.002]], "O": [[3.773, 5.789, 6.652], [7.49, 0.992, 9.586], [8.544, 8.198, 8.047], [4.798, 9.085, 1.055], [8.101, 8.489, 0.726], [1.762, 6.057, 2.285], [6.659, 3.657, 6.381], [5.145, 9.519, 3.821], [9.509, 6.278, 9.616], [5.153, 1.137, 6.084], [1.887, 2.276, 4.967], [6.948, 0.312, 2.212], [5.968, 3.08, 9.365], [3.829, 2.977, 7.099], [2.802, 3.66, 3.024], [2.116, 5.616, 9.649], [5.84, 8.175, 8.311], [8.927, 5.853, 2.198], [4.252, 6.12, 3.78], [3.217, 8.036, 8.366], [0.699, 3.817, 0.771], [4.495, 8.408, 6.07], [0.162, 3.425, 3.325], [2.229, 0.634, 0.849], [2.257, 7.918, 5.001], [7.327, 1.607, 4.815], [4.798, 5.738, 9.212], [1.209, 6.859, 7.126], [7.972, 3.094, 1.243], [4.239, 0.787, 8.711], [8.516, 3.266, 8.575], [3.23, 3.264, 9.868], [1.124, 8.739, 2.677]], "Si": [[0.984, 9.6, 1.24], [7.477, 2.652, 9.652], [5.564, 9.43, 5.388], [5.341, 0.151, 2.271], [1.533, 3.602, 4.119], [1.803, 4.017, 9.448], [7.44, 5.083, 6.092], [3.829, 1.396, 7.185], [9.134, 7.858, 9.527], [0.462, 5.923, 5.978], [1.105, 1.121, 5.875], [6.134, 2.513, 5.349], [7.148, 7.981, 7.259], [0.813, 8.405, 4.242], [8.049, 0.218, 1.041], [9.588, 3.344, 7.359], [8.638, 6.106, 3.695], [4.405, 3.03, 2.805]]}}, "structure_relaxed_by_dft": {"cubic_cell_side_angstrom": 9.886, "positions_angstrom": {"Al": [[3.296, 5.392, 2.399], [4.906, 4.282, 0.087], [2.846, 8.633, 6.636], [5.093, 6.463, 7.719], [3.151, 6.342, 5.08], [9.547, 2.661, 1.802], [1.703, 7.172, 8.862], [5.713, 5.002, 3.559], [3.561, 1.534, 0.394], [2.731, 4.259, 6.78], [4.579, 8.924, 9.226], [8.48, 0.564, 5.672], [0.44, 5.678, 1.162]], "N": [[9.571, 0.819, 1.471], [9.746, 6.929, 4.671], [7.296, 5.446, 4.355], [6.74, 6.355, 6.911], [0.775, 8.423, 9.869], [2.483, 0.52, 6.715], [9.602, 1.819, 6.592], [1.798, 4.955, 5.227], [4.538, 1.615, 1.941], [9.128, 4.783, 6.412], [1.32, 3.739, 7.885], [4.874, 4.49, 1.914], [5.217, 3.312, 4.224], [0.246, 9.732, 5.088], [7.14, 9.127, 5.994]], "O": [[3.783, 5.78, 6.645], [7.468, 1.025, 9.598], [8.56, 8.174, 8.035], [4.82, 9.066, 1.053], [8.066, 8.505, 0.687], [1.741, 6.018, 2.305], [6.667, 3.66, 6.372], [5.15, 9.55, 3.821], [9.424, 6.233, 9.593], [5.181, 1.161, 6.088], [1.868, 2.276, 4.96], [6.956, 0.32, 2.214], [5.99, 3.145, 9.334], [3.852, 2.994, 7.095], [2.809, 3.644, 3.025], [2.059, 5.634, 9.674], [5.849, 8.162, 8.309], [8.901, 5.982, 2.175], [4.25, 6.093, 3.778], [3.213, 8.06, 8.354], [0.691, 3.811, 0.777], [4.516, 8.453, 6.066], [0.146, 3.459, 3.327], [2.242, 0.591, 0.853], [2.269, 7.907, 5.024], [7.341, 1.608, 4.81], [4.761, 5.77, 9.22], [1.193, 6.831, 7.149], [7.958, 3.101, 1.262], [4.247, 0.802, 8.708], [8.54, 3.274, 8.596], [3.224, 3.277, 9.867], [1.121, 8.727, 2.698]], "Si": [[0.972, 9.581, 1.246], [7.478, 2.675, 9.663], [5.592, 9.455, 5.381], [5.356, 0.153, 2.26], [1.528, 3.597, 4.107], [1.782, 4.032, 9.46], [7.447, 5.082, 6.091], [3.841, 1.412, 7.177], [9.104, 7.813, 9.536], [0.454, 5.915, 5.997], [1.097, 1.12, 5.874], [6.153, 2.512, 5.341], [7.161, 7.972, 7.26], [0.822, 8.393, 4.252], [8.04, 0.221, 1.021], [9.587, 3.331, 7.372], [8.661, 6.086, 3.695], [4.413, 3.021, 2.788]]}}, "run_times": ["a learned potential's quench at 7 K/ps in LAMMPS, 4 melts to a run, 4 runs (398 to 401 atoms): 4,357 to 4,474 s each on 4 vCPUs (AMD EPYC).", "a learned potential's quench of 6 small cells in LAMMPS (81 atoms): 248 s on 4 vCPUs (AMD EPYC).", "r²SCAN relaxation, 6 runs (79 to 81 atoms): 17 to 50 s each on 16 vCPUs (AMD EPYC).", "r²SCAN single point, 6 runs (79 to 81 atoms): 8 to 12 s each on 16 vCPUs (AMD EPYC, Intel Xeon).", "HSE06 single point, 6 runs (79 to 81 atoms): 17 to 25 s each on 16 vCPUs (AMD EPYC)."]}